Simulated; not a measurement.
{"property": "how strain changes a point defect's energies", "host": "anatase TiO2", "formula": "TiO2", "defect": "Y on a site of Ti", "symbol": "Y_Ti", "method": "Plane-wave PAW DFT, in a supercell of 162 sites with one k-point away from Γ, Gaussian smearing of 0.01 eV and no symmetry, at 0 K and without vibrations, dispersion or spin–orbit coupling. Each charge starts from its own lowest site, structure and spin, which a search of many sites, rebonded shapes and random moves had found in r²SCAN and HSE06, without strain and with an older build. HSE06 relaxed the atoms to 0.005 eV/Å without strain, and to 0.01 at each strain of the series. DD-r²SCAN and r²SCAN each moved the atoms again, without strain. Each method has its own lattice and elastic constants, and its cutoff's middle is 510 eV in HSE06, 570 eV in DD-r²SCAN and 570 eV in r²SCAN. DD-r²SCAN is a dielectric-dependent global hybrid on r²SCAN, whose 16.6% of exact exchange is the inverse of r²SCAN's optical permittivity. Each relaxed cell was searched for lower electronic states. A strained one starts from the unstrained structure and magnetic order, so another form may come lower under strain. Dipoles come from the stress less the perfect supercell's, averaged over the defect's own symmetry. Charged formation energies have Kumagai and Oba's correction, with r²SCAN's static permittivity and its slope in the strain. Their dipoles take the band edge's own slope, in place of the program's estimated offset.", "known_error": "Against measurements, and as a share of their mean size, HSE06 missed the volumes of 12 dopants in Si, Ge, GaAs and diamond by 20% on average, the pressure shifts of 16 levels in Si, Ge, GaAs and InP by 19%, and the traceless dipoles of 6 defects in Si and diamond by 26%, with every clear sign right. Most of those levels' shifts are largely the band's own. No other host was checked, and so no oxide or nitride.", "definitions": "Strain and stress are positive in tension. The conventional cell's a lies along x and its b in the plane of x and y, and tensors are listed as xx, yy, zz, yz, xz and xy. The elastic dipole is minus the formation energy's slope in the strain, with the atoms' chemical potentials fixed. The relaxation volume is that energy's slope in the pressure, where 1 Å³ is 6.24 meV/GPa. It's the crystal's change of volume at a fixed number of sites. An atom's listed neighbours are only its nearest, and may leave out bonds that are over about a tenth longer. A charged defect's values depend on where its electrons go, and have the Fermi level tied to the valence band's top unless they name the conduction band. Where a strain splits either edge, dipoles and slopes take its mean, while the series takes the highest valence state and the lowest conduction one. Under biaxial strain the crystal is a film on the named plane with a free face, and under uniaxial stress a bar along the named direction with free sides, both by linear elasticity. The values hold only for the printed form and its copies under the host's symmetry. Any form on an unlike site or along an unlike bond wasn't strained, though it can lie close in energy and have slopes of the other sign.", "notes": ["This host's static permittivity grows quickly under tension, and its inverse is extrapolated linearly, so charged states' values there are less sure.", "By the search it can also take the charge 0 and +1, at which it wasn't strained."], "host_crystal": {"space_group": "I4_1/amd", "a_b_c_Å": {"HSE06": [3.759, 3.759, 9.586], "DD-r²SCAN": [3.758, 3.758, 9.541], "r²SCAN": [3.777, 3.777, 9.581]}, "volume_per_atom_Å3": {"HSE06": 11.29, "DD-r²SCAN": 11.23, "r²SCAN": 11.39}, "bulk_modulus_GPa": {"HSE06": 201, "DD-r²SCAN": 204, "r²SCAN": 189}, "elastic_constants_in_HSE06_GPa": {"C11": 371, "C12": 164, "C13": 159, "C33": 227, "C44": 53, "C66": 67}, "band_gap_eV": {"HSE06": 3.71, "DD-r²SCAN": 4.0, "r²SCAN": 2.52}, "gap_under_pressure_meV_per_GPa": {"HSE06": -1.3, "DD-r²SCAN": -1.5, "r²SCAN": -3.4}, "dipole_to_add_per_unit_charge_for_the_conduction_band_in_HSE06_eV": [3.4, 3.4, -2.6, 0.0, 0.0, 0.0]}, "states": [{"charge": -1, "net_spin_μB": 0, "structure_in_HSE06": {"point_group_within_0.1_Å": "-42m", "in_words": "One Y has 6 O at 2.12 to 2.23 Å, and lies on a site of Ti, which in the perfect crystal has 6 neighbours at a mean 1.94 Å.", "nearest_atoms_Å": ["Y 0.00 0.00 0.00", "O -2.04 -0.01 0.57", "O 0.01 2.04 -0.57", "O 2.04 -0.01 0.57", "O 0.01 -2.04 -0.57", "O 0.01 -0.01 -2.23", "O 0.01 -0.01 2.23"]}, "Bader_charges_and_volumes_in_HSE06": "Y +2.25 e and 11.6 Å³; the perfect host's O -1.23 e and 13.6 Å³; the perfect host's Ti +2.45 e and 6.8 Å³", "elastic_dipole_eV": {"HSE06": [21.5, 21.5, 18.1, 0.0, 0.0, 0.0], "DD-r²SCAN": [21.9, 21.9, 18.3, 0.0, 0.0, 0.0], "r²SCAN": [20.7, 20.7, 16.9, 0.0, 0.0, 0.0]}, "relaxation_volume_Å3": {"HSE06": 15.5, "DD-r²SCAN": 15.4, "r²SCAN": 15.4}, "relaxation_volume_with_the_Fermi_level_at_the_conduction_band_Å3": {"HSE06": 15.7, "DD-r²SCAN": 15.7, "r²SCAN": 16.0}, "slopes_of_the_formation_energy": {"meV_per_%_of_biaxial_strain": {"(0 0 1)": {"HSE06": -178, "DD-r²SCAN": -182, "r²SCAN": -168}}, "meV_per_%_of_strain_under_uniaxial_stress": {"[1 0 0]": {"HSE06": -71, "DD-r²SCAN": -73, "r²SCAN": -68}}}}], "agreement_of_the_methods": "Each of the defect's volumes and slopes has 3 methods. Of the 4 that aren't close to zero, they agree on every sign, and their range is a median 4% of the largest size.", "series_in_HSE06": {"hydrostatic_pressure": {"volume_change_%": [-1.5, 0.0, 1.5], "pressure_GPa": [3.09, 0.0, -2.93], "band_gap_eV": [3.703, 3.708, 3.711], "charge_-1": {"change_in_formation_energy_meV": [294, 0, -291], "mean_distance_from_Y_to_its_6_nearest_O_Å": [2.146, 2.156, 2.167]}}, "biaxial_strain_on_(0 0 1)": {"strain_%": [-2.0, -1.0, 0.0, 1.0, 2.0], "stress_GPa": [-6.25, -3.12, 0.0, 3.17, 6.36], "volume_change_per_unit_strain": 0.6, "band_gap_eV": [3.934, 3.819, 3.708, 3.61, 3.522], "rise_of_the_valence_top_beyond_its_mean_slope_meV": [-16, -7, 0, -5, -17], "charge_-1": {"change_in_formation_energy_meV": [386, 188, 0, -168, -329], "mean_distance_from_Y_to_its_6_nearest_O_Å": [2.147, 2.151, 2.156, 2.162, 2.169]}}, "uniaxial_stress_along_[1 0 0]": {"strain_%": [-1.0, 0.0, 1.0], "stress_GPa": [-2.52, 0.0, 2.47], "volume_change_per_unit_strain": 0.24, "band_gap_eV": [3.755, 3.708, 3.671], "rise_of_the_valence_top_beyond_its_mean_slope_meV": [-5, 0, -3], "charge_-1": {"change_in_formation_energy_meV": [79, 0, -63], "mean_distance_from_Y_to_its_6_nearest_O_Å": [2.154, 2.156, 2.158]}}}, "run_times": ["HSE06 relaxation and search for lower states of the perfect supercell, in the DFT code (162 atoms): 39 s on one H200.", "HSE06 relaxation and search for lower states, in the DFT code (162 atoms): 1,248 s on 16 vCPUs (AMD EPYC).", "HSE06 relaxations and searches for lower states under strain of the perfect supercell, in the DFT code, 3 runs (162 atoms): 61 to 113 s each on one H200.", "HSE06 relaxations and searches for lower states under strain, in the DFT code (162 atoms): 258 s on one H100.", "DD-r²SCAN relaxation and search for lower states of the perfect supercell, in the DFT code (162 atoms): 51 s on one H200.", "DD-r²SCAN relaxation and search for lower states, in the DFT code (162 atoms): 54 s on one H100.", "r²SCAN relaxation and search for lower states of the perfect supercell, in the DFT code (162 atoms): 199 s on 8 vCPUs (AMD EPYC).", "r²SCAN relaxation and search for lower states, in the DFT code (162 atoms): 583 s on 8 vCPUs (Intel Xeon)."]}